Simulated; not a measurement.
{"film": "amorphous In–Ga–Zn oxide (In:Ga:Zn = 10:1:1)", "defect": "a doubly ionised oxygen vacancy", "series": "Oxygen vacancies in whole cells of amorphous In–Ga–Zn oxides, from film to film", "method": "Plane-wave PAW DFT in our DFT code, at the one k-point (¼, ¼, ¼) and at the film's own fixed lattice. r²SCAN found the structures, with the middle of a smooth cutoff at 330 eV in the searches and then at 540 eV. HSE06, DD-PBE0 and HISS are single points at those structures, at 510 eV. DD-PBE0 has 1/ε∞ = 0.25 of exact exchange, by the film's calculated ε∞, and HISS is a double range-separated hybrid. An even number of electrons was relaxed without spin, and then tested for a lower magnetic state in r²SCAN, but not in the hybrids. \"HSE06, relaxed\" has each structure converged again in HSE06. The search alone was at the k-point (½, ½, ½). A site is named by the metals about its O in the perfect film. A vacancy's site is the O's place that is left over when all O are matched to those by the least movement. The vacancy was relaxed at every O, and again with each near O halfway into it. Further starts came from a learned potential, which relaxed nine hard shakes at every O, and annealed the 16 lowest sites for 16 ps at up to 900 K. The neutral vacancy was relaxed at every O and about the lowest ionised forms, with metals drawn together, but had no anneal of its own, which may raise the level. A neutral form counts only if it keeps its electrons, though one that gives them to the conduction band may lie lower. A minimum or a hop wasn't kept if its atoms that move over 0.5 Å (16 or more, for a neutral form) form a chain across the cell, and so join their own images. A glass can relax for good when it's disturbed. So at low or limiting minima the defect was undone and the film relaxed, and any gain of over 0.05 eV was added back there, and at each minimum that is nearer to that film than to the first. That test can miss a gain, so a low site may still owe some of its depth to one. It can also find a gain that a form hadn't taken, which puts that form too high. A vacancy's O was put back in its own place and in other holes, 24 of them for the lowest sites. Hops between those minima were then tried in rounds, the likeliest to carry the flow first, by nudged elastic bands, and each saddle was converged and relaxed down both sides. It gets the lesser of their gains, and lies no lower than either. A converged elastic band also joins its own ends, at its top, and a low one that failed to was run longer, with twice the images. A band can step over a narrow saddle or a gain, or pass through a minimum or a hop that spans the cell, and so may join its ends too low. A minimum's chain across the cell was counted from the first film. But once the search had ended, up to two refused minima of charge +2 were tested further, if they lay over 0.05 eV under the lowest and had no chain as counted from a film that had relaxed for good. Each was kept if it stayed that low after more tests for a gain, and also after allowing for its change against plain vacancies in a cell four times as large. A gain that those tests found was also added back at any kept minimum that is nearer to its film than to every earlier one. The long-range barrier is the top of the lowest way that was found from a site to its own periodic image, over the cell's lowest site, without the zero-point energy. The diffusivity D is that of one defect in equilibrium on the whole periodic network, as the mean of three axes. The search aims at the lowest way in any direction, so D is often that of one channel, which repeats from cell to cell. Rates are from harmonic transition-state theory with quantum modes and no thermal expansion, times Skodje and Truhlar's tunnelling factor for a parabolic barrier. A prefactor is one saddle's rate divided by exp(−barrier/kT), so it includes the zero-point energy, which the barrier leaves out. Every method's rate has r²SCAN's prefactor, in which any other mode within 15 cm⁻¹ of zero counts as 15. The modes are the whole cell's, at the search's settings. A site's share of the time includes its vibrations' free energy, and a rate from the lowest site counts only for that site's share. Only the sites and saddles that matter most were converged at 540 eV, and have their own hybrids and modes. The rest keep the search's energies, moved as those moved on average, though a hybrid can reorder them by a few tenths of an eV. A linear fit of ours, of the hybrids' energies to interatomic distances, then picked any further minima of charge +2 that a hybrid might put under the lowest, and up to three of those were converged too. One was passed over if it lay in another relaxed film, or if its own or a neighbour's undoing showed a gain in r²SCAN, or by that fit one of over half its depth in a hybrid. No value is the fit's. It also picked saddles to converge, where their assumed heights made a hybrid's way across seem too low or too high. A step's free energy is never taken as lower than that of either end. Where unconverged minima more than halved D in that way, the weightiest were converged too. A missed hop would make D too low, and a missed deeper site too high. A real film also has rarer and deeper sites than one cell, and other defects that trap, so fewer defects should move more slowly there. A formation energy has the Fermi level at the same method's conduction edge, with the atoms at rest, counts O from ½O₂ and H from ½H₂, and has Kumagai and Oba's correction for a charge's images, as the mean over the cell's converged structures at that charge. The level is the Fermi level at which the lowest forms that were found at the two charges tie, wherever they lie in the cell. It's counted from that edge, so one in the gap is negative. D is the vacancy's, as the net flow of O that it carries, and not a tracer's. D at the edge is for the Fermi level at the conduction edge, if the ionised vacancy freely becomes the cell's lowest neutral one, which is assumed not to move. That one's hops would raise it, and a lower neutral form would lower it. It leaves out the charge +1, and the change in vibrations between those two. In, Ga and Zn count as bonded to O within 2.65, 2.35 and 2.5 Å, and to H within 2.45, 2.2 and 2.25. A bond to O is broken or made if it passes that by 0.15 Å on both sides.", "film's_making": "The film is modelled by 7 cubic, periodic and stoichiometric cells of 177 atoms, with no surface and no hydrogen of their own. A learned potential cooled each from a melt, at 30 K/ps from 1,900 to 700 K, at no pressure. Most compositions were cooled more slowly, but those like this one then tend to crystallise. 1 more of this film's cells was dropped for beginning to crystallise. r²SCAN relaxed the cells to zero pressure, though a cube keeps a shear stress of about 1 GPa, and aged them: it put a vacancy (neutral, and +2) or a proton at each O, or a hydride beside each metal atom, relaxed, undid that and relaxed again, and kept any form that was over 0.04 eV lower with no O–O or metal–metal bond. A wider search can still find lower ones. A sputtered or ALD film isn't made so, and its structure may differ.", "known_errors": "An ionised vacancy's change fills much of so small a cell, so one cell's figures are rough. In six cells of different compositions, r²SCAN's search went on with more starts at every O, about 65% more hops and a longer anneal at 1,000 K. That found a lower way across in three, by 0.10 to 0.32 eV, and moved the barrier by 0.13 eV (root mean square; 9%) and D at 300 °C by 0.9 of a decade. In 12 cells the lowest site and the two weightiest saddles were converged again in a cell eight times as large, in r²SCAN at the lower cutoff and with no new search. The heights of 19 saddles moved by 0.27 eV (root mean square; 19% of the mean barrier), and by up to 0.8, while 5 didn't converge. None of those cells was of lowered density. A minimum that is nearer to several relaxed films than to the first takes the greatest of their gains, which may be too much. At the search's own sites every method takes r²SCAN's gain, which the lowest has in about a third of the cells. Some of a site's depth in a hybrid may be a gain of the film's that r²SCAN lacks. The remaining tests were of single hops in such films. At the full cutoff and with opposite finite differences, 12 hops' r²SCAN prefactors moved by 0.08 of a decade (root mean square; 20%), but the harmonic approximation itself wasn't tested. At the same structures, 31 r²SCAN barriers differed in VASP by 0.05 eV (root mean square; 6%). Against the RPA at the same structures, 36 barriers of defects with H were on average 12% lower in r²SCAN, and 7 to 8% in HSE06 and DD-PBE0, while HISS's scattered by 12%. For 24 of bare vacancies, the root mean square difference was 5% in HSE06 and DD-PBE0, 10% in r²SCAN and 14% in HISS.", "lab_check": "We found no measured barrier or rate that is known to be this defect's, so these values are unchecked. Models of films' anneals and transistors' drift that were built on like calculations have missed their tests against measurements.", "cell": {"name": "cell 3", "atoms": "In60 Ga6 Zn6 O105", "side_Å": 13.24, "film's_density_g/cm³": 6.57, "defects_per_cm³": "4e+20"}, "search": "746 relaxations and 630 tried hops gave 581 minima and 332 saddles that were kept. Of those, 4 sites and 15 tops were converged at 540 eV and kept, which in r²SCAN at 300 °C have 100% of the defect's time and 64% of the resistance. The main ones are given.", "lowest_sites": [{"site": "O 101 (In3)", "film's_change": {"furthest_move": "O by 1.68 Å", "move_over_0.5_Å": "18 O, 2 In and 2 Zn", "bonds_broken": "8 In–O, 3 Ga–O and 4 Zn–O", "bonds_made": "14 In–O, 1 Ga–O and 3 Zn–O"}, "over_the_lowest_eV": {"r²SCAN": 0.0, "HSE06": 0.0, "DD-PBE0": 0.0, "HISS": 0.0, "HSE06, relaxed": 0.0}, "share_of_the_defect's_time_in_r²SCAN": {"100 °C": "100%", "400 °C": "90%"}, "notes": ["Here or in a minimum beside it the film itself has relaxed for good, for which 0.43 eV, from the search, was added to every method's energy."]}, {"site": "O 161 (In3Zn)", "film's_change": {"furthest_move": "O by 1.28 Å", "move_over_0.5_Å": "2 O", "bonds_broken": "2 In–O", "bonds_made": "2 In–O"}, "over_the_lowest_eV": {"r²SCAN": 0.28, "HSE06": 0.15, "DD-PBE0": 0.16, "HISS": 0.14, "HSE06, relaxed": 0.12}, "share_of_the_defect's_time_in_r²SCAN": {"100 °C": "0%", "400 °C": "1%"}}], "lowest_way_across_in_r²SCAN": {"steps": 18, "sites": "O 107 (In3Ga), O 101 (In3), O 80 (In2Ga2), O 73 (In3Zn), O 137 (In3Ga), O 107 (In3Ga)"}, "limiting_steps": [{"step": "the film rearranges about the defect", "top": "a saddle", "sites": ["In3Ga", "In3Ga"], "O_moves_Å": 1.48, "film's_change": {"furthest_move": "O by 1.48 Å", "move_over_0.5_Å": "1 O and 1 In", "bonds_broken": "2 In–O", "bonds_made": "2 In–O"}, "moving_O's_metals": "Ga at 1.82 Å (4 O), In at 2.19 Å (6 O), In at 2.60 Å (5 O)", "atoms_within_3.5_Å_of_the_moving_O_xyz": "O 0.00 0.00 0.00; Ga -0.90 -1.45 0.62; In -0.01 1.89 1.09; In -1.68 -0.05 -1.98; In 2.01 -0.86 1.53; O 1.15 2.46 -0.52; O -1.77 -0.78 2.08; O -2.05 -1.86 -0.80; O 1.10 0.60 2.65; O 0.74 -2.44 -1.60; O 0.21 -2.80 1.18; O -1.94 2.49 0.19; O -0.01 -0.04 -3.21", "imaginary_wavenumber_cm⁻¹": 161, "over_the_lowest_site_eV": {"r²SCAN": 1.29, "HSE06": 1.46, "DD-PBE0": 1.47, "HISS": 1.76, "HSE06, relaxed": 1.44}, "prefactor_from_r²SCAN's_lowest_site_THz": {"100 °C": 120.0, "200 °C": 110.0, "300 °C": 100.0, "400 °C": 99.0}, "share_of_the_network's_resistance_in_r²SCAN": {"100 °C": "28%", "400 °C": "6%"}, "sets_the_barrier_in": ["r²SCAN"]}, {"step": "O moves into the vacancy", "top": "a saddle", "sites": ["In2Ga2", "In3Zn"], "O_moves_Å": 2.03, "film's_change": {"furthest_move": "O by 2.03 Å", "move_over_0.5_Å": "7 O and 1 In", "bonds_broken": "8 In–O and 1 Ga–O", "bonds_made": "7 In–O and 1 Ga–O"}, "moving_O's_metals": "In at 2.06 Å (5 O), In at 2.13 Å (5 O), Ga at 2.20 Å (5 O)", "atoms_within_3.5_Å_of_the_moving_O_xyz": "O 0.00 0.00 0.00; In -1.96 -0.31 -0.55; In -0.24 1.09 1.81; Ga 1.13 0.42 -1.84; O 1.91 -1.20 -1.33; O -0.43 1.11 -2.51; In 0.46 -2.66 -0.75; O -2.30 0.32 1.70; O 1.92 1.48 1.56; O -1.19 -1.82 -2.01; O 2.40 1.52 -0.99; O -0.24 2.98 0.82; Ga 1.59 2.86 0.11; O -2.87 1.51 -0.83; In -1.20 2.79 -1.42; In 3.34 0.21 0.43", "imaginary_wavenumber_cm⁻¹": 71, "over_the_lowest_site_eV": {"r²SCAN": 1.13, "HSE06": 1.19, "DD-PBE0": 1.19, "HISS": 1.33, "HSE06, relaxed": 1.16}, "prefactor_from_r²SCAN's_lowest_site_THz": {"100 °C": 5.5, "200 °C": 5.3, "300 °C": 5.2, "400 °C": 5.2}, "share_of_the_network's_resistance_in_r²SCAN": {"100 °C": "8%", "400 °C": "24%"}}, {"step": "O moves into the vacancy", "top": "a saddle", "sites": ["In2Ga2", "In3"], "O_moves_Å": 1.51, "film's_change": {"furthest_move": "O by 1.51 Å", "move_over_0.5_Å": "4 O", "bonds_broken": "1 In–O and 1 Ga–O", "bonds_made": "2 In–O"}, "moving_O's_metals": "Ga at 1.79 Å (4 O), Ga at 1.99 Å (6 O), In at 2.08 Å (6 O)", "atoms_within_3.5_Å_of_the_moving_O_xyz": "O 0.00 0.00 0.00; Ga -1.74 0.42 0.00; Ga 0.75 -1.68 -0.77; In 1.54 0.94 1.03; O 2.46 -0.74 -0.21; O 0.11 -0.85 -2.47; In 0.73 1.09 -2.31; O -1.07 -2.46 -0.56; O 0.80 2.61 -0.82; O -2.24 0.76 1.73; O 1.68 -0.46 2.54; O -2.10 2.22 -0.55; O -2.82 -0.17 -1.36; O 0.45 2.41 2.07; O 1.22 -3.03 0.61", "imaginary_wavenumber_cm⁻¹": 87, "over_the_lowest_site_eV": {"r²SCAN": 1.15, "HSE06": 1.06, "DD-PBE0": 1.06, "HSE06, relaxed": 1.02}, "prefactor_from_r²SCAN's_lowest_site_THz": {"100 °C": 1.7, "200 °C": 2.0, "300 °C": 2.2, "400 °C": 2.3}, "share_of_the_network's_resistance_in_r²SCAN": {"100 °C": "18%", "400 °C": "9%"}}, {"step": "the film rearranges about the defect", "top": "a saddle", "sites": ["In4"], "O_moves_Å": 1.39, "film's_change": {"furthest_move": "O by 1.39 Å", "move_over_0.5_Å": "2 O", "bonds_broken": "2 In–O", "bonds_made": "1 In–O"}, "moving_O's_metals": "Zn at 1.94 Å (5 O), In at 2.04 Å (6 O), In at 2.07 Å (6 O)", "atoms_within_3.5_Å_of_the_moving_O_xyz": "O 0.00 0.00 0.00; Zn 1.44 1.29 -0.12; In 0.66 -1.52 1.19; In -1.52 0.66 -1.24; O -0.10 2.39 -1.14; O 2.58 -0.51 0.64; O -0.58 -2.63 -0.60; In 0.62 -1.65 -2.15; O -2.89 0.59 0.53; O -0.26 0.21 -3.02; In -1.89 1.70 1.95; O 1.26 -0.45 2.95; O 2.56 1.71 -1.64", "imaginary_wavenumber_cm⁻¹": 149, "over_the_lowest_site_eV": {"r²SCAN": 1.45, "HSE06": 1.42, "DD-PBE0": 1.42, "HISS": 1.45, "HSE06, relaxed": 1.4}, "prefactor_from_r²SCAN's_lowest_site_THz": {"100 °C": 1.2, "200 °C": 1.3, "300 °C": 1.4, "400 °C": 1.4}, "share_of_the_network's_resistance_in_r²SCAN": {"100 °C": "0%", "400 °C": "0%"}, "sets_the_barrier_in": ["HSE06", "DD-PBE0", "HSE06, relaxed"]}, {"step": "the film rearranges about the defect", "top": "a saddle", "sites": ["In2Ga2"], "O_moves_Å": 0.4, "film's_change": {"furthest_move": "In by 1.02 Å", "move_over_0.5_Å": "2 In and 1 O", "bonds_broken": "4 In–O", "bonds_made": "2 In–O and 1 Zn–O"}, "moving_O's_metals": "In at 2.13 Å (6 O), In at 2.19 Å (6 O), In at 2.27 Å (5 O)", "atoms_within_3.5_Å_of_the_moving_O_xyz": "O 0.00 0.00 0.00; In -0.76 1.99 0.03; In 0.57 0.05 2.11; In -1.56 -0.70 -1.49; In 1.90 -1.07 -1.57; O -0.04 -2.03 -1.85; O -1.88 1.33 -1.77; Zn -0.26 -2.90 0.02; O -0.28 -2.23 1.90; O 0.40 2.30 1.79; O 2.02 -2.25 0.08; O -1.56 0.09 2.69; O 0.94 2.85 -1.03; O -3.21 -0.54 -0.03; O 2.77 0.02 1.88; In -2.35 -1.64 1.78", "imaginary_wavenumber_cm⁻¹": 68, "over_the_lowest_site_eV": {"r²SCAN": 1.26, "HSE06": 1.35, "DD-PBE0": 1.35, "HISS": 1.52, "HSE06, relaxed": 1.32}, "prefactor_from_r²SCAN's_lowest_site_THz": {"100 °C": 16.0, "200 °C": 15.0, "300 °C": 14.0, "400 °C": 14.0}, "share_of_the_network's_resistance_in_r²SCAN": {"100 °C": "0%", "400 °C": "0%"}, "sets_the_barrier_in": ["HISS"]}], "long-range_barrier_eV": {"r²SCAN": 1.29, "HSE06": 1.42, "DD-PBE0": 1.42, "HISS": 1.52, "HSE06, relaxed": 1.4}, "its_range_across_methods": {"eV": 0.23, "percent_of_their_mean": 16}, "that_barrier_plus_the_lowest_site's_formation_energy_eV": {"r²SCAN": 1.94, "HSE06": 2.17, "DD-PBE0": 2.79, "HISS": 3.2, "HSE06, relaxed": 2.29}, "plainly_relaxed_vacancies_over_the_lowest_site_in_r²SCAN_eV": {"least": 0.28, "median": 1.53}, "level_(+2/0)_between_the_lowest_forms,_from_the_conduction_edge_eV": {"r²SCAN": 0.96, "HSE06": 0.76, "DD-PBE0": 0.47, "HISS": 0.45, "HSE06, relaxed": 0.69}, "diffusivity": {"100 °C": {"log10_of_D_in_cm²/s": {"r²SCAN": -17.8, "HSE06": -19.8, "DD-PBE0": -19.9, "HISS": -21.4, "HSE06, relaxed": -19.6}, "range_in_decades": 3.6, "log10_of_D_at_the_edge": "the same"}, "200 °C": {"log10_of_D_in_cm²/s": {"r²SCAN": -14.3, "HSE06": -15.7, "DD-PBE0": -15.8, "HISS": -17.2, "HSE06, relaxed": -15.6}, "range_in_decades": 2.8, "log10_of_D_at_the_edge": "the same"}, "300 °C": {"log10_of_D_in_cm²/s": {"r²SCAN": -12.1, "HSE06": -13.2, "DD-PBE0": -13.2, "HISS": -14.4, "HSE06, relaxed": -13.1}, "range_in_decades": 2.3, "log10_of_D_at_the_edge": "the same"}, "400 °C": {"log10_of_D_in_cm²/s": {"r²SCAN": -10.6, "HSE06": -11.4, "DD-PBE0": -11.4, "HISS": -12.5, "HSE06, relaxed": -11.4}, "range_in_decades": 1.9, "log10_of_D_at_the_edge": "the same"}}, "Arrhenius_fit_of_D": {"activation_energy_eV": {"r²SCAN": 1.2, "HSE06": 1.4, "DD-PBE0": 1.41, "HISS": 1.48, "HSE06, relaxed": 1.36}, "log10_of_D0_in_cm²/s": {"r²SCAN": -1.6, "HSE06": -0.9, "DD-PBE0": -0.8, "HISS": -1.4, "HSE06, relaxed": -1.1}}, "notes": ["The defect was undone at 72 minima of charge +2, and gains of up to 0.43 eV were added back at 57 of all 581. Without that, r²SCAN's barrier in the search would be 1.66 eV and not 1.26.", "At 1 of the converged sites and tops the run in relaxed HSE06 failed or moved away, so the HSE06 single point stands in, plus the others' mean change on relaxing."], "run_times": ["rough r²SCAN relaxations of a search, in our DFT code, 236 runs (177 atoms): 62 to 2,077 s each on 4 vCPUs (AMD EPYC, Intel Xeon).", "rough r²SCAN searches for saddles, from guesses or nudged elastic bands, with their descents, in our DFT code, 390 runs (176 atoms): 85 to 6,644 s each on 4 vCPUs (AMD EPYC, Intel Xeon).", "rough r²SCAN nudged elastic bands with twice the images, and their saddles and descents, in our DFT code, 2 runs (176 atoms): 999 to 1,146 s each on 8 vCPUs (AMD EPYC).", "r²SCAN relaxation and single point, in our DFT code, 4 runs (176 atoms): 416 to 874 s each on 8 vCPUs (Intel Xeon).", "single points in HSE06, DD-PBE0, HISS, with the search for lower states, in our DFT code, 19 runs (176 atoms): 40 to 73 s each on one H100.", "HSE06 relaxation and single point, in our DFT code, 4 runs (176 atoms): 24 to 37 s each on one H100.", "the whole cell's rough r²SCAN force constants, by finite differences, in our DFT code, 19 runs (176 atoms): 148 to 216 s each on one H100.", "r²SCAN saddle search and single point, in our DFT code, 15 runs (176 atoms): 225 to 950 s each on 8 vCPUs (AMD EPYC, Intel Xeon).", "HSE06 saddle search and single point, in our DFT code, 14 runs (176 atoms): 31 to 48 s each on one H100.", "the molecule O₂ in each method, in our DFT code (2 atoms): 82 s on one H200."]}